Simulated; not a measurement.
{"property": "binding of a point defect to a dislocation", "host": "Mo", "host_structure": "bcc", "dislocation": "1/2⟨111⟩ screw dislocation", "burgers_vector": "1/2⟨111⟩, 2.71 Å long", "line": "⟨111⟩", "defect": "Pt in place of Mo", "series": ["Substitutes for Mo, and its vacancy, at the 1/2⟨111⟩ screw dislocation in Mo, by defect", "Pt in place of Mo at the dislocations of Mo, by dislocation", "Substitutional Pt at the 1/2⟨111⟩ screw dislocation in bcc elements, by host"], "definition": "The defect's energy in the perfect crystal less that at its best place found at the core, each over the same cell without it, so that a positive value means attraction. The defect is defined by the atoms added and removed, and may take any shape.", "cell": "A periodic cell of 693 atoms, 8.1 Å long along the line, has two straight dislocations of opposite sign. Each lies 24 Å from the nearest other, and the cell was strained to cancel its mean normal stresses across the line, which leaves shear stresses of up to 0.2 GPa. One dislocation takes the defect.", "method": "Plane-wave PAW DFT in our DFT code, at 0 K, with no vibrations or spin–orbit coupling. Every run has a cutoff of 330 eV (the middle of its fade, and below the program's default for many elements) and Gaussian smearing of 0.25 eV. PBEsol relaxed the structures, at its own lattice. The values in r²SCAN and RPBE are single points on those, scaled to each one's own volume. Each supercell's energy follows our DFT code's search for lower electronic states, magnetic ones included. The reference is a perfect supercell of 216 atoms with the same length along the line. Forces are under 0.02 eV/Å, with the atoms over 11 Å across the line from the defect held, on a 1×1×2 k-mesh that is shifted by a quarter step. Half-shifted meshes of 2×2×6 and 3×3×8 in the two cells, run from the same moments with no new search, change PBEsol's binding by -0.04 eV, which is added to each method's value. They also decide between places within 0.08 eV.", "search": "At the core the learned potential PET-MAD made 23 relaxations, from unlike sites and from random leaps. DFT relaxed 5 structures: the lowest of those and some sites picked for their strain or bonding. The perfect crystal was searched likewise, with 1 in DFT.", "known_errors": "This kind of calculation narrowly missed its check against measurements. r²SCAN gave 9 of 13 bindings within a factor of 1.5 (median error 18%), while H in Al, N in Fe, O in Ta and Ag in Al were 36 to 70% too weak. Differences between like cases had 13 of 16 signs right, but a median error of 53%, where 50% was allowed. That covers only the hosts Al, Fe, Ni, Cu, Ag, Ta and W. In a test with embedded-atom potentials, this cell bound a vacancy 0% more strongly in W and 6% more strongly in Fe than a cell over twice as wide. In 5 DFT repeats, a line at least half as long again changed the binding by 0.015 eV (3%) on average. In 11 random cases, a search twice as wide and from another seed changed none by over 0.03 eV (3%). On nine bindings in Al, Cu, Mo and W, eight of them in smaller cells, r²SCAN in VASP differed by 0.012 eV (2%) on average, and by at most 0.035 eV (9%). On 27 in Al, Nb and Ta it differed by 0.029 eV (4%) on average, and most for Fe, whose moments differed too: by 0.12 eV (14%) in Ta, and by 0.23 eV in Nb, where our DFT code found no binding. In 58 tests of r²SCAN, PBEsol and RPBE on small cells, these settings gave forces within 0.5% of those at 600 eV with the default cores.", "binding_energy_eV": {"PBEsol": 1.07, "r²SCAN": 1.04, "RPBE": 1.01}, "agreement": "All find attraction. They span 0.06 eV, or 6% of their mean size.", "by_place": {"about": "PBEsol's binding at each unlike place that it relaxed, on the relaxations' mesh, plus the finer meshes' change of the best place's binding. So the other rows can be 0.1 eV off.", "columns": ["x from the core's middle (Å)", "y", "the clean site's volume (% over the crystal's)", "nearest atoms", "binding (eV)"], "rows": [[0.0, 1.7, 3.3, "12 Mo at 2.67–3.30 Å", 1.07], [-0.1, -3.0, 1.6, "12 Mo at 2.66–3.24 Å", 0.83], [-1.3, 3.8, 0.8, "12 Mo at 2.67–3.24 Å", 0.79], [0.0, 10.4, -0.2, "14 Mo at 2.73–3.19 Å", 0.11], [-12.9, -11.8, 0.1, "14 Mo at 2.75–3.10 Å", 0.0, "between the dislocations"]]}, "structures_in_PBEsol": {"about": "Of the main states. Atoms are given in Å from the guest, with z along the line, and at the core y normal to {110}. The crystal's nearest neighbours are 2.71 Å apart. A Löwdin charge depends on its basis, and suits only a comparison of the two places.", "clean_core": {"atoms_unlike_the_crystal's_by_common_neighbour_analysis_in_2.71_ang_of_line": {"other": 3}}, "at_the_core": {"ang_from_the_core's_middle": 1.7, "clean_site's_Voronoi_volume_percent_over_the_crystal's": 3.3, "nearest_atoms": "12 Mo at 2.67–3.30 Å", "ang_off_its_site": 0.11, "host_atoms_that_moved_over_0.3_bonds": 0, "Lowdin_charge_e": 0.32, "moment_added_to_the_cell_muB": 0.0, "atoms": ["Pt 0.00 0.00 0.00", "Mo -2.65 -0.14 -0.36", "Mo 2.65 -0.14 0.32", "Mo -1.35 2.08 1.14", "Mo 1.36 2.08 -1.16", "Mo -0.08 -0.12 2.74", "Mo 0.08 -0.12 -2.75", "Mo 1.30 -2.30 0.88", "Mo -1.29 -2.30 -0.90", "Mo 1.25 2.06 1.58", "Mo -1.25 2.06 -1.60", "Mo -1.31 -2.38 1.82", "Mo 1.32 -2.38 -1.85", "Mo -2.66 -0.15 2.35", "Mo 2.67 -0.16 -2.38", "Mo 2.58 -0.14 3.06", "Mo -2.57 -0.14 -3.09"]}, "in_the_perfect_crystal": {"nearest_atoms": "14 Mo at 2.75–3.08 Å", "ang_off_its_site": 0.0, "host_atoms_that_moved_over_0.3_bonds": 0, "Lowdin_charge_e": 0.34, "moment_added_to_the_cell_muB": 0.0, "atoms": ["Pt 0.00 0.00 0.00", "Mo 0.01 0.01 -2.75", "Mo 0.00 0.00 2.75", "Mo -1.30 -2.26 0.92", "Mo -2.61 0.00 -0.92", "Mo 1.31 -2.26 -0.92", "Mo 2.61 0.00 0.92", "Mo 1.31 2.26 -0.92", "Mo -1.30 2.26 0.92", "Mo -1.25 -2.17 -1.78", "Mo 1.26 -2.17 1.78", "Mo -1.25 2.17 -1.78", "Mo 1.26 2.18 1.78", "Mo -2.51 0.00 1.78", "Mo 2.51 0.00 -1.78"]}}, "run_times": ["PBEsol relaxation of the host alone in the dipole's cell, with a search for lower electronic states, in our DFT code (693 atoms): 229 s on one H100.", "a search of a defect's sites and shapes, with the learned potential PET-MAD, 2 runs (216 to 693 atoms): 61 to 72 s each on 16 vCPUs (AMD EPYC, Intel Xeon).", "PBEsol relaxation of the defect in the dipole's cell, with a search for lower electronic states, in our DFT code, 5 runs (693 atoms): 203 to 248 s each on one H200.", "PBEsol single point of the host alone in the dipole's cell, on a finer mesh, in our DFT code (693 atoms): 78 s on one H200.", "PBEsol single point of the defect in the dipole's cell, on a finer mesh, in our DFT code (693 atoms): 101 s on one H100.", "r²SCAN single point of the defect in the dipole's cell, with a search for lower electronic states, in our DFT code (693 atoms): 334 s on one H200.", "r²SCAN single point of the host alone in the dipole's cell, with a search for lower electronic states, in our DFT code (693 atoms): 332 s on one H200.", "RPBE single point of the defect in the dipole's cell, with a search for lower electronic states, in our DFT code (693 atoms): 180 s on one H200.", "RPBE single point of the host alone in the dipole's cell, with a search for lower electronic states, in our DFT code (693 atoms): 180 s on one H200.", "PBEsol relaxation of the host alone in the perfect supercell, with a search for lower electronic states, in our DFT code (216 atoms): 694 s on 16 vCPUs (AMD EPYC).", "PBEsol relaxation of the defect in the perfect supercell, with a search for lower electronic states, in our DFT code (216 atoms): 1,028 s on 16 vCPUs (AMD EPYC).", "PBEsol single point of the host alone in the perfect supercell, on a finer mesh, in our DFT code (216 atoms): 24 s on one H100.", "PBEsol single point of the defect in the perfect supercell, on a finer mesh, in our DFT code (216 atoms): 23 s on one H200.", "r²SCAN single point of the defect in the perfect supercell, with a search for lower electronic states, in our DFT code (216 atoms): 2,001 s on 16 vCPUs (AMD EPYC).", "r²SCAN single point of the host alone in the perfect supercell, with a search for lower electronic states, in our DFT code (216 atoms): 1,395 s on 16 vCPUs (AMD EPYC).", "RPBE single point of the defect in the perfect supercell, with a search for lower electronic states, in our DFT code (216 atoms): 1,177 s on 16 vCPUs (AMD EPYC).", "RPBE single point of the host alone in the perfect supercell, with a search for lower electronic states, in our DFT code (216 atoms): 748 s on 16 vCPUs (AMD EPYC)."]}